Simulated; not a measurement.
{"series": "Adsorption of GeH4 on β-Si₃N₄(0001)", "what_changes": "how the surface is ended", "about": "These values are gathered from the members' own records, and the series may have further members that aren't given here. A pair of members is compared in the methods that have both. The methods disagree on it if two put it in opposite orders, each by more than any stated margin, and it's otherwise too close to tell if one is within that margin. Signs are counted likewise. A percentage is null where the mean size is within the margin. Agreement between methods doesn't show that they're right.", "quantities": [{"quantity": "adsorption energy, in eV", "methods_and_checks": ["Plane-wave PAW DFT, with one adsorbate in a periodic slab's cell. A learned potential proposed the poses, r²SCAN+rVV10 relaxed the best, and the other functionals took its lowest structure, which they relaxed again on metals and left as it was elsewhere, so another form may be lower in them. Each value is for the lowest structure found in which the adsorbate stays whole, counted from the clean slab and the free adsorbate, and is negative for binding. A member that reacted in every start, or in effect in its lowest structure, is missing. Reactions weren't searched for and no barrier was calculated, so a member with no remark on a lower product may be only metastable too. Members can also differ in their cell, as each one's coverage shows, and unlike surfaces in their slab's thickness and in how fully they're ended."], "members": [{"member": "bare β-Si₃N₄(0001)", "note": "0.7 per nm²; H bonded to the surface's Si at 1.64 Å; counted from a metastable form of the clean slab; the search also met a lower product of a reaction, at -3.44 eV in r²SCAN+rVV10; its class is unchecked against measurements", "r²SCAN+rVV10": -0.99, "rev-vdW-DF2": -0.92, "RPBE-D3": -0.87, "HSE06-D3": -1.11, "ωB97M-V": -0.97}, {"member": "β-Si₃N₄(0001) with 6.0 F and 6.0 NH per nm²", "note": "0.7 per nm²; no bond to the surface; its class is unchecked against measurements", "r²SCAN+rVV10": -0.26, "rev-vdW-DF2": -0.22, "RPBE-D3": -0.26, "HSE06-D3": -0.32, "ωB97M-V": -0.29}, {"member": "β-Si₃N₄(0001) with 6.0 NH₂ and 6.0 NH per nm²", "note": "0.7 per nm²; no bond to the surface; its class is unchecked against measurements", "r²SCAN+rVV10": -0.23, "rev-vdW-DF2": -0.18, "RPBE-D3": -0.23, "HSE06-D3": -0.29, "ωB97M-V": -0.26}, {"member": "β-Si₃N₄(0001) with 6.0 OH and 6.0 NH per nm²", "note": "0.7 per nm²; no bond to the surface; counted from a metastable form of the clean slab; its class is unchecked against measurements", "r²SCAN+rVV10": -0.27, "rev-vdW-DF2": -0.21, "RPBE-D3": -0.26, "HSE06-D3": -0.33, "ωB97M-V": -0.31}], "agreement": {"margin": 0.05, "all methods": {"on_each_member's_sign": {"agree": 4, "disagree": 0}, "on_each_pair's_order": {"agree": 3, "disagree": 0, "too_close_to_tell": 3}}, "rev-vdW-DF2 against r²SCAN+rVV10": {"on_each_member's_sign": {"agree": 4, "disagree": 0}, "on_each_pair's_order": {"agree": 3, "disagree": 0, "too_close_to_tell": 3}, "mean_difference": 0.055, "mean_absolute_difference_as_percent_of_the_mean_size": 12.6, "mean_absolute_difference_in_changes_between_members_as_percent_of_their_mean_size": 4.4}, "RPBE-D3 against r²SCAN+rVV10": {"on_each_member's_sign": {"agree": 4, "disagree": 0}, "on_each_pair's_order": {"agree": 3, "disagree": 0, "too_close_to_tell": 3}, "mean_difference": 0.0325, "mean_absolute_difference_as_percent_of_the_mean_size": 7.4, "mean_absolute_difference_in_changes_between_members_as_percent_of_their_mean_size": 16.2}, "HSE06-D3 against r²SCAN+rVV10": {"on_each_member's_sign": {"agree": 4, "disagree": 0}, "on_each_pair's_order": {"agree": 3, "disagree": 0, "too_close_to_tell": 3}, "mean_difference": -0.075, "mean_absolute_difference_as_percent_of_the_mean_size": 17.1, "mean_absolute_difference_in_changes_between_members_as_percent_of_their_mean_size": 7.9}, "ωB97M-V against r²SCAN+rVV10": {"on_each_member's_sign": {"agree": 4, "disagree": 0}, "on_each_pair's_order": {"agree": 3, "disagree": 0, "too_close_to_tell": 3}, "mean_difference": -0.02, "mean_absolute_difference_as_percent_of_the_mean_size": 6.9, "mean_absolute_difference_in_changes_between_members_as_percent_of_their_mean_size": 7.9}}}]}